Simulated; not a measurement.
{"series": "the Ge 2p line of Ge that is bonded to two Ge, one H and one O at an interface, from that of the Ge there, by the stack", "what_changes": "the stack, and the atom's own place and strain", "about": "These values are gathered from the members' own records, and the series may have further members that aren't given here. A pair of members is compared in the methods that have both. The methods disagree on it if two put it in opposite orders, each by more than any stated margin, and it's otherwise too close to tell if one is within that margin. Signs are counted likewise. A percentage is null where the mean size is within the margin. Agreement between methods doesn't show that they're right.", "quantities": [{"quantity": "its shift, in eV", "methods_and_checks": ["XPS binding energies by ΔSCF in VASP 6.6.1, with plane waves to 420 eV and PAW potentials, in the screened hybrid HSE06, the meta-GGA r²SCAN and the GGA PBEsol, each self-consistent. A binding energy is the total energy with one core electron taken from one atom, less the ground state's, with the atoms held. The valence electrons relax about the hole. The hole is spherical and has no spin, and the other core electrons are frozen, so there are no multiplets, spin–orbit splittings, satellites or widths. The structures were relaxed beforehand in our DFT code's HSE06. The runs have the one k-point (¼, ¼, ¼). The electron leaves the cell, and the hole's periodic images are removed by this study's own solution of Komsa and Pasquarello's model, with the layers' calculated optical permittivities. That leaves a lone hole at its nearest interface, with the thick layer on each side going on for ever, and with any layer of under 8.5 Å between them as it is. No layer has free carriers. Each binding energy is calculated as a difference from the same line in a gas. A shift uses no measured value. The valence edge of Ge is its bulk's, at the layer's middle in the clean stack, in each functional's own bands, and a crystal's includes spin–orbit coupling. Its distance from this cell's last filled level is our DFT code's, with r²SCAN's for PBEsol. A measurement from the Fermi level is higher by that level's height over the edge. Against measurements, this study's HSE06 values (r²SCAN's at metals) were off on average by 0.32 eV (28.4%) in 55 shifts of atoms at interfaces or defects (with the right sign in 50 of the 51 of 0.3 eV or more), 0.33 eV (12.1%) in 16 shifts between layers (with the right sign in 16 of the 16 of 0.3 eV or more) and 0.42 eV (42% of a typical shift of 1 eV) in 38 lines counted from another element's or from a metal's Fermi level. Our marks are 25% with nine right signs in ten for each of the first two groups, and 0.5 eV for the third. By those, the first misses. Without GeO₂'s values, whose miss led us to change Ge's PAW file, the first group was 0.29 eV (26.6%) off, and the first misses. 49 more measured values have no calculated one. A measured peak's assignment to a bonding is itself often inferred, and some were measured on another shell, as Ga's and Ge's 3d. Of the shifts in the first two groups, Ge's 5 were 0.70 eV (39%) off, too small. As a test of the frozen core, HSE06's shifts between gas molecules were set against all-electron ΔSCF in PySCF: Ge 2p was, on average over 4 shifts, 0.04 eV (1%) too large. Each value is one atom's, in one small model, and atoms of one bonding differ by a few tenths of an eV in a glass. The core is frozen but for the hole."], "members": [{"member": "Ge4 in a stack of Al₂O₃ on Ge(001), 0.3 Å into the Ge from interface 2", "HSE06": 0.34, "r²SCAN": 0.34, "PBEsol": 0.26}, {"member": "Ge85 in a stack of HfO₂ on Ge(001), 0.7 Å into the Ge from interface 1", "HSE06": 0.59, "r²SCAN": 0.59, "PBEsol": 0.49}, {"member": "Ge91 in a stack of Al₂O₃ on Ge(001), 0.9 Å into the Ge from interface 1", "HSE06": 0.84, "r²SCAN": 0.82, "PBEsol": 0.7}, {"member": "Ge91 in a stack of GeO₂ on Ge(001), 0.9 Å into the Ge from interface 1", "HSE06": 0.37, "r²SCAN": 0.38, "PBEsol": 0.31}, {"member": "Ge94 in a stack of SiO₂ on Ge(001), 0.7 Å into the Ge from interface 1", "HSE06": 0.54, "r²SCAN": 0.53, "PBEsol": 0.43}], "agreement": {"margin": 0.1, "all methods": {"on_each_member's_sign": {"agree": 5, "disagree": 0}, "on_each_pair's_order": {"agree": 8, "disagree": 0, "too_close_to_tell": 2}}, "r²SCAN against HSE06": {"on_each_member's_sign": {"agree": 5, "disagree": 0}, "on_each_pair's_order": {"agree": 8, "disagree": 0, "too_close_to_tell": 2}, "mean_difference": -0.004, "mean_absolute_difference_as_percent_of_the_mean_size": 1.5, "mean_absolute_difference_in_changes_between_members_as_percent_of_their_mean_size": 5.7}, "PBEsol against HSE06": {"on_each_member's_sign": {"agree": 5, "disagree": 0}, "on_each_pair's_order": {"agree": 8, "disagree": 0, "too_close_to_tell": 2}, "mean_difference": -0.098, "mean_absolute_difference_as_percent_of_the_mean_size": 18.3, "mean_absolute_difference_in_changes_between_members_as_percent_of_their_mean_size": 15.6}}}]}